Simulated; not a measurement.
{"subject": "Diffusion of F as an interstitial along the coincidence interface of Si-terminated CoSi2(111) with β-Si3N4(0001)", "series": ["Interstitials diffusing along the coincidence interface of Si-terminated CoSi2(111) with β-Si3N4(0001), in which the moving element changes", "Diffusion of F as an interstitial along interfaces of CoSi2 (fluorite), in which the liner or cap changes"], "method": "Plane-wave PAW r²SCAN, at a cutoff of 570 eV, with no spin–orbit coupling, zero-point energy, tunnelling or entropy. The periodic cell has 116 sites and one defect, 7.5 Å from its images. Its size is fixed, as are the atoms at its second interface, 15.3 Å away through the CoSi2 and 12.0 Å on the other side. The perfect crystal's cell has 96 sites, and meshes that are about as dense. A learned potential proposed the defect's forms and the hops between them, some of several atoms at once, from 4.5 Å into the CoSi2, where heights are negative, to 1.0 Å beyond the interface. The guest wasn't tried on the sites of the Si3N4 or inside that, where it may lie lower. An optimiser of ours then relaxed on r²SCAN's forces the forms that might be lowest, and the forms and saddles of the lowest routes, aiming at 0.03 eV/Å, on 6 k-points and with a Gaussian smearing of 0.25 eV. Those runs had no spin. Hops in which atoms pass from site to site in a ring round the cell, or that take an antisite about half its width from the rest of the defect, were left out. Each relaxed hop was traced from end to end, in steps that move no atom by more than about 1 Å, so a short one may have no points but its ends and its top. No frequencies were calculated. Each energy is a single point on 42 k-points, with a search for lower electronic states, extrapolated from a smearing of 0.15 eV. There the program solves a few k-points and interpolates to the rest, and the search's trials take a coarser mesh. The other methods are such single points on r²SCAN's deciding structures, on 42 k-points, scaled to their own volume of CoSi2: PBEsol (510 eV, lengths × 0.9993) and RPBE (510 eV, lengths × 1.0144). Lengths, charges and moments are r²SCAN's. A route is a chain of hops that carries F on without end, at least partly along the named direction, and its migration barrier is its highest point over that defect's lowest form. Each migration barrier counts from the lowest state in its own cell, so where the interface binds the mover it can have a higher one than the crystal and still carry more.", "known_errors": "In random cases without a gap, a second search, twice as hard and on another potential, changed the easiest direction's value by 0.03 eV on average (2% of the mean value), and by over 0.1 eV in 4 of 32, and the other direction's by 0.02 eV on average (1% of the mean value), and by over 0.1 eV in 3 of 32. In tests, mostly of metals' grain boundaries, a new search in a cell of about twice the area changed the easiest direction's value by 0.15 eV on average (8% of the mean value), and by over 0.1 eV in 7 of 12, and the other direction's by 0.13 eV on average (6% of the mean value), and by over 0.1 eV in 3 of 11. One ordered boundary or interface at 0 K isn't a real one, which is more disordered and has many routes. ", "lab_check": "This sort missed its lab check, of activation energies along wires' interfaces. Differences between liners or caps were off by 0.39 eV, or 128% of their measured size. Real liners and caps are often amorphous, and ours are crystals.", "clean_interface": {"method": "r²SCAN", "surface_cells_of_wire_and_partner": [4, 1], "angle_between_their_shortest_lattice_vectors_deg": 0.0, "wire_strain_percent": 0, "partner_principal_strains_percent": [-1.2, -1.2], "wire_thickness_A": 15.3, "partner_thickness_A": 11.9, "wire_atoms_in_a_full_layer": 12, "wire_atoms_added_at_the_interface": 0, "wires_outer_layers": [{"atoms": 12, "spacing_from_the_partners_first_layer_A": 2.38}], "pairs_across_the_interface": {"Co-N": {"shortest_A": 2.93}, "Co-Si": {"shortest_A": 2.3, "within_2.84_A": {"pairs_per_nm2": 6.1, "mean_A": 2.3}}, "Si-N": {"shortest_A": 1.77, "within_2.18_A": {"pairs_per_nm2": 8.2, "mean_A": 1.8}}, "Si-Si": {"shortest_A": 2.6, "within_2.66_A": {"pairs_per_nm2": 6.1, "mean_A": 2.6}}}, "a_layer_of_the_wire": "It has 3 planes, over which its values are means. The outermost plane is 1.64 Å from the partner's first layer.", "work_of_parting_one_layer_within_the_wire_J_m2": 3.13, "found_by": "learned potentials' searches over translations and the number of the wire's formula units, with the lowest forms relaxed in r²SCAN. The orientation and termination were chosen, and the interface was kept sharp."}, "doubts": ["Some of these results are doubtful; see the notes after them."], "in_the_perfect_crystal": [{"defect": "F as an interstitial", "searched": {"PET-MAD": {"starts": 27, "forms": 3, "paths": 67}, "r²SCAN": {"forms": 2, "paths": 3, "further_tops_looked_at": 2}}, "forms": [{"form": "A", "F": {"neighbours_A": {"Si": [1.85, 1.86]}, "next_atom_beyond_those_A": 2.7, "Voronoi_volume_A3": 13.8, "Bader_charge_e": -0.99}, "atoms_between_sites": ["Co", "F"], "host_atoms_well_off_their_sites": 1, "over_the_lowest_form_eV": {"r²SCAN": 0.0}}, {"form": "B", "F": {"neighbours_A": {"Si": [1.79, 1.79], "Co": [1.9]}, "next_atom_beyond_those_A": 2.47, "Voronoi_volume_A3": 11.8, "Bader_charge_e": -0.97}, "over_the_lowest_form_eV": {"r²SCAN": 1.11}}], "main_hops": [{"hop": 1, "between_forms": ["B", "B"], "atoms_that_move_A": [["Si", 0.86], ["Si", 0.86]], "Si_at_the_top": {"neighbours_A": {"F": [1.77], "Co": [2.14, 2.14, 2.35], "Si": [2.38, 2.48, 2.48]}, "next_atom_beyond_those_A": 3.07, "Voronoi_volume_A3": 11.4, "Bader_charge_e": 0.92}, "top_over_its_two_ends_eV": {"r²SCAN": [0.15, 0.15]}, "top_over_the_lowest_form_eV": {"r²SCAN": 1.26}}, {"hop": 2, "between_forms": ["B", "B"], "atoms_that_move_A": [["F", 1.57]], "F_at_the_top": {"neighbours_A": {"Si": [1.69], "Co": [1.91]}, "next_atom_beyond_those_A": 2.25, "Voronoi_volume_A3": 11.1, "Bader_charge_e": -0.92}, "top_over_its_two_ends_eV": {"r²SCAN": [0.46, 0.46]}, "top_over_the_lowest_form_eV": {"r²SCAN": 1.57}}], "lowest_route_in_any_direction": {"hops_in_a_repeat": 5, "repeat_A": 3.76, "highest_hop": 2, "migration_barrier_eV": {"r²SCAN": 1.57, "PBEsol": 1.47, "RPBE": 1.36}}}], "at_the_interface": [{"defect": "F as an interstitial", "searched": {"PET-MAD": {"starts": 89, "forms": 26, "paths": 60}, "r²SCAN": {"forms": 4, "paths": 6}}, "forms": [{"form": "A", "F": {"height_A": -0.03, "neighbours_A": {"Si": [1.73], "Co": [1.9]}, "next_atom_beyond_those_A": 2.32, "Voronoi_volume_A3": 12.5, "Bader_charge_e": -0.87}, "over_the_lowest_form_eV": {"r²SCAN": 0.0}}, {"form": "B", "F": {"height_A": -0.08, "neighbours_A": {"Si": [1.64, 1.93], "Co": [2.12]}, "next_atom_beyond_those_A": 2.54, "Voronoi_volume_A3": 12.4, "Bader_charge_e": -0.95}, "over_the_lowest_form_eV": {"r²SCAN": 0.45}}, {"form": "C", "F": {"height_A": 1.04, "neighbours_A": {"Si": [1.69]}, "next_atom_beyond_those_A": 2.44, "Voronoi_volume_A3": 13.6, "Bader_charge_e": -0.91}, "over_the_lowest_form_eV": {"r²SCAN": 0.63}}], "main_hops": [{"hop": 1, "between_forms": ["A", "A"], "atoms_that_move_A": [["F", 1.05]], "F_at_the_top": {"height_A": 0.15, "neighbours_A": {"Co": [1.83]}, "next_atom_beyond_those_A": 2.35, "Voronoi_volume_A3": 12.6, "Bader_charge_e": -0.75}, "top_over_its_two_ends_eV": {"r²SCAN": [0.33, 0.33]}, "top_over_the_lowest_form_eV": {"r²SCAN": 0.33}}, {"hop": 2, "between_forms": ["C", "C"], "atoms_that_move_A": [["Si", 0.72]], "Si_at_the_top": {"height_A": 0.78, "neighbours_A": {"N": [1.74, 1.74, 1.88]}, "next_atom_beyond_those_A": 2.29, "Voronoi_volume_A3": 9.4, "Bader_charge_e": 2.45}, "top_over_its_two_ends_eV": {"r²SCAN": [0.12, 0.12]}, "top_over_the_lowest_form_eV": {"r²SCAN": 0.75}}, {"hop": 3, "between_forms": ["A", "B"], "atoms_that_move_A": [["F", 2.15]], "F_at_the_top": {"height_A": 0.33, "neighbours_A": {"Si": [1.68]}, "next_atom_beyond_those_A": 2.09, "Voronoi_volume_A3": 10.9, "Bader_charge_e": -0.95}, "top_over_its_two_ends_eV": {"r²SCAN": [1.0, 0.55]}, "top_over_the_lowest_form_eV": {"r²SCAN": 1.0}}, {"hop": 4, "between_forms": ["C", "B"], "atoms_that_move_A": [["F", 2.39], ["Si", 0.85]], "F_at_the_top": {"height_A": 0.27, "neighbours_A": {"Si": [1.79, 1.93]}, "next_atom_beyond_those_A": 2.33, "Voronoi_volume_A3": 12.9, "Bader_charge_e": -0.94}, "top_over_its_two_ends_eV": {"r²SCAN": [0.85, 1.03]}, "top_over_the_lowest_form_eV": {"r²SCAN": 1.48}}], "lowest_route_along_[-101]": {"hops_in_a_repeat": 6, "repeat_A": {"[-101]": 3.76, "[1-21]": 6.51}, "highest_hop": 4, "migration_barrier_eV": {"r²SCAN": 1.48, "PBEsol": 1.28, "RPBE": 1.31}}, "lowest_route_along_[1-21]": {"hops_in_a_repeat": 6, "repeat_A": {"[-101]": 3.76, "[1-21]": 6.51}, "highest_hop": 4, "migration_barrier_eV": {"r²SCAN": 1.48, "PBEsol": 1.28, "RPBE": 1.31}}}], "result": {"in the perfect crystal": {"migration_barrier_eV": {"r²SCAN": 1.57, "PBEsol": 1.47, "RPBE": 1.36}}, "along [-101]": {"migration_barrier_eV": {"r²SCAN": 1.48, "PBEsol": 1.28, "RPBE": 1.31}}, "along [1-21]": {"migration_barrier_eV": {"r²SCAN": 1.48, "PBEsol": 1.28, "RPBE": 1.31}}, "segregation_energy_eV_negative_if_bound": {"r²SCAN": -1.82, "PBEsol": -1.69, "RPBE": -1.59}, "easiest_top_over_the_lowest_state_in_the_perfect_crystal_eV": {"r²SCAN": -0.34, "PBEsol": -0.41, "RPBE": -0.29}, "easiest_direction_less_the_perfect_crystal_eV": {"r²SCAN": -0.09, "PBEsol": -0.19, "RPBE": -0.05}, "agreement": "In r²SCAN and PBEsol the migration barrier is lower along the interface. In RPBE the difference is within 0.05 eV of zero. They span 0.14 eV, or 74% of the largest.", "with_the_segregation_energy_counted": {"about": "That difference plus the segregation energy is the change in the activation energy of the flux that this defect carries, while it's dilute and in equilibrium with the perfect crystal. A strongly bound one soon fills its sites, and then gains less. Another defect may carry more.", "easiest_direction_less_the_perfect_crystal_eV": {"r²SCAN": -1.91, "PBEsol": -1.88, "RPBE": -1.65}, "agreement": "The methods agree on the sign. In r²SCAN, PBEsol and RPBE that flux has a lower activation energy along the interface. They span 0.26 eV, or 14% of the largest."}, "log10_rates": {"about": "The common logarithm of (kT/h) exp(−E/kT), per second, with that migration barrier as E. The prefactor is assumed, and entropies and correlation are left out, so it may be off by a few powers of ten. It's for a defect that is already there.", "at_100_C": {"easiest direction": {"r²SCAN": -7.1, "PBEsol": -4.4, "RPBE": -4.8, "spread": 2.7}, "perfect crystal": {"r²SCAN": -8.3, "PBEsol": -7.0, "RPBE": -5.5, "spread": 2.8}}, "at_400_C": {"easiest direction": {"r²SCAN": 2.1, "PBEsol": 3.6, "RPBE": 3.3, "spread": 1.5}, "perfect crystal": {"r²SCAN": 1.4, "PBEsol": 2.1, "RPBE": 3.0, "spread": 1.6}}}}, "structures": {"of": "F as an interstitial, at the interface, relaxed in r²SCAN", "cell_A": [[7.5171, 0.0, 0.0], [-3.7586, 6.51, 0.0], [3.7586, -2.17, 27.2728]], "interface_at_z_A": 13.64, "symbols": "Si Si Si Si Co Co Co Co Si Si Si Si Si Si Si N N N N Si Si Si N N N N Si Si Si Si Co Co Co Co Si Si Si Si Si Si Si Si Co Co Co Co Si Si Si Si Si Si Si Si Co Co Co Co Si Si Si Si Si Si Si Si Co Co Co Co Si Si Si Si Si Si Si N N N N Si Si Si N N N N Si Si Si N N N N Si Si Si N N N N Si Si Si N N N N Si Si Si N N N N F", "lowest_form_A": [[5.54, -0.91, 26.28], [3.76, 2.17, 26.64], [9.3, -1.26, 26.28], [7.71, 2.17, 26.28], [-0.0, 4.34, 27.21], [9.51, 0.84, 27.04], [7.25, -2.15, 27.04], [5.78, 1.31, 27.04], [0.17, 2.18, 0.62], [-1.96, 5.28, 0.62], [3.76, 2.17, 0.52], [1.78, 5.57, 0.62], [7.67, 2.65, 23.22], [5.14, -1.19, 23.22], [9.73, -1.46, 23.22], [-0.0, 4.34, 23.22], [6.12, 1.93, 23.26], [2.78, 4.34, 23.26], [2.37, 0.25, 23.26], [3.59, 3.98, 24.78], [2.27, 1.12, 24.78], [5.4, 1.41, 24.78], [3.76, 2.17, 24.77], [8.94, -1.88, 24.66], [8.43, 2.18, 24.66], [5.17, -0.29, 24.66], [3.67, 0.02, 2.1], [1.89, 3.3, 2.1], [7.48, 0.01, 2.2], [5.61, 3.21, 2.1], [-1.94, 5.39, 2.86], [0.01, 2.19, 2.86], [1.81, 5.47, 2.87], [3.72, 2.18, 2.87], [1.86, 1.08, 3.64], [-0.04, 4.36, 3.63], [5.61, 1.12, 3.65], [3.69, 4.35, 3.65], [1.81, 5.45, 5.17], [3.69, 2.19, 5.17], [-1.95, 5.44, 5.16], [-0.06, 2.19, 5.17], [-0.08, 4.36, 5.92], [1.81, 1.11, 5.93], [3.69, 4.36, 5.94], [5.57, 1.1, 5.94], [3.68, 0.02, 6.7], [1.8, 3.29, 6.68], [7.45, 0.02, 6.7], [5.56, 3.27, 6.71], [3.69, 4.37, 8.23], [5.52, 1.08, 8.22], [-0.13, 4.37, 8.22], [1.76, 1.16, 8.21], [1.76, 3.37, 8.96], [3.6, 0.02, 9.0], [5.56, 3.23, 9.02], [7.44, 0.03, 9.01], [1.77, 5.53, 9.77], [3.62, 2.21, 9.69], [-2.01, 5.4, 9.79], [-0.04, 2.19, 9.77], [5.62, 3.1, 11.27], [7.45, 0.02, 11.34], [1.84, 3.49, 11.2], [3.51, 0.02, 11.25], [3.5, 2.26, 11.91], [5.45, -0.78, 12.14], [0.21, 2.18, 12.13], [5.42, 5.19, 12.14], [3.45, 4.44, 12.85], [5.78, 1.23, 13.04], [-0.07, 4.37, 12.54], [1.81, 0.83, 12.89], [0.26, 2.56, 14.45], [5.24, -1.13, 14.42], [5.85, 5.12, 14.41], [-0.01, 4.36, 14.4], [6.32, 1.74, 14.63], [2.82, 4.31, 14.51], [2.29, 0.31, 14.52], [3.61, 3.85, 15.97], [2.43, 1.2, 15.98], [5.38, 1.44, 16.01], [3.83, 2.16, 16.04], [5.16, 4.58, 15.92], [1.09, 2.26, 15.96], [5.13, -0.26, 15.93], [0.24, 2.65, 17.41], [5.14, -1.16, 17.4], [5.96, 5.03, 17.39], [0.0, 4.34, 17.39], [6.21, 1.9, 17.45], [2.79, 4.36, 17.41], [2.37, 0.23, 17.41], [3.57, 3.87, 18.88], [2.41, 1.14, 18.88], [5.36, 1.49, 18.89], [3.78, 2.17, 18.89], [5.14, 4.57, 18.85], [1.03, 2.17, 18.88], [5.16, -0.22, 18.86], [7.73, 2.64, 20.32], [5.14, -1.15, 20.32], [9.71, -1.5, 20.32], [0.01, 4.34, 20.31], [6.16, 1.93, 20.35], [2.77, 4.36, 20.34], [2.37, 0.22, 20.34], [3.57, 3.87, 21.8], [2.38, 1.16, 21.8], [5.33, 1.48, 21.8], [3.76, 2.17, 21.81], [5.13, 4.58, 21.78], [0.99, 2.16, 21.79], [5.16, -0.23, 21.78], [4.25, 1.82, 13.6]], "top_of_the_easiest_route_A": [[5.54, -0.91, 26.28], [3.76, 2.17, 26.64], [9.3, -1.26, 26.28], [7.71, 2.17, 26.28], [-0.0, 4.34, 27.21], [9.51, 0.84, 27.04], [7.25, -2.15, 27.04], [5.78, 1.31, 27.04], [0.17, 2.18, 0.62], [-1.96, 5.28, 0.62], [3.76, 2.17, 0.52], [1.78, 5.57, 0.62], [7.67, 2.65, 23.22], [5.14, -1.19, 23.22], [9.73, -1.46, 23.22], [-0.0, 4.34, 23.22], [6.12, 1.93, 23.26], [2.78, 4.34, 23.26], [2.37, 0.25, 23.26], [3.59, 3.98, 24.78], [2.27, 1.12, 24.78], [5.4, 1.41, 24.78], [3.76, 2.17, 24.77], [8.94, -1.88, 24.66], [8.43, 2.18, 24.66], [5.17, -0.29, 24.66], [3.69, 0.0, 2.1], [1.9, 3.28, 2.1], [7.49, -0.02, 2.19], [5.63, 3.19, 2.1], [-1.92, 5.36, 2.87], [0.02, 2.16, 2.86], [1.83, 5.45, 2.87], [3.74, 2.16, 2.86], [1.88, 1.05, 3.64], [-0.02, 4.33, 3.64], [5.63, 1.1, 3.64], [3.71, 4.32, 3.65], [1.84, 5.4, 5.17], [3.72, 2.14, 5.16], [-1.92, 5.39, 5.17], [-0.03, 2.14, 5.16], [-0.04, 4.3, 5.93], [1.85, 1.06, 5.92], [3.71, 4.31, 5.93], [5.6, 1.06, 5.92], [3.71, -0.03, 6.68], [1.84, 3.23, 6.7], [7.48, -0.03, 6.68], [5.59, 3.22, 6.7], [3.72, 4.29, 8.22], [5.57, 1.02, 8.21], [-0.08, 4.29, 8.22], [1.81, 1.07, 8.21], [1.82, 3.26, 9.01], [3.66, -0.06, 8.98], [5.59, 3.17, 9.0], [7.47, -0.06, 8.97], [1.83, 5.45, 9.77], [3.69, 2.12, 9.7], [-1.97, 5.34, 9.79], [-0.04, 2.11, 9.71], [5.57, 3.09, 11.28], [7.48, -0.08, 11.27], [1.86, 3.42, 11.27], [3.6, -0.05, 11.22], [3.54, 2.13, 11.98], [5.5, -0.88, 12.13], [0.12, 2.11, 11.99], [5.5, 5.2, 12.16], [3.54, 4.27, 12.9], [5.44, 1.27, 12.92], [-0.03, 4.27, 12.55], [2.16, 0.72, 13.02], [0.08, 2.48, 14.47], [5.26, -1.13, 14.42], [5.92, 5.06, 14.45], [0.04, 4.27, 14.43], [5.95, 2.02, 14.48], [2.86, 4.34, 14.54], [2.64, 0.19, 14.63], [3.61, 3.87, 15.99], [2.41, 1.16, 16.01], [5.29, 1.48, 15.97], [3.75, 2.19, 16.04], [5.17, 4.59, 15.95], [0.98, 2.13, 15.93], [5.22, -0.23, 15.92], [0.21, 2.64, 17.4], [5.16, -1.14, 17.39], [5.97, 5.03, 17.41], [0.03, 4.35, 17.37], [6.15, 1.95, 17.41], [2.79, 4.37, 17.43], [2.37, 0.22, 17.45], [3.57, 3.88, 18.89], [2.4, 1.15, 18.9], [5.34, 1.5, 18.88], [3.77, 2.17, 18.9], [5.14, 4.57, 18.87], [1.0, 2.16, 18.86], [5.17, -0.21, 18.86], [7.72, 2.64, 20.32], [5.14, -1.14, 20.31], [9.71, -1.49, 20.32], [0.01, 4.35, 20.31], [6.15, 1.94, 20.34], [2.77, 4.36, 20.34], [2.36, 0.22, 20.35], [3.57, 3.87, 21.8], [2.38, 1.16, 21.8], [5.32, 1.48, 21.8], [3.76, 2.17, 21.82], [5.13, 4.58, 21.78], [0.98, 2.16, 21.78], [5.16, -0.22, 21.78], [4.21, 7.33, 13.9]]}, "notes_on_the_results": {"doubts": ["For F as an interstitial, in the perfect crystal: its lowest form also has Co of the clean cell over 0.7 Å from any site, as when the guest pushes an atom aside or takes its place. Its routes don't pass that form, so its barriers assume equilibrium between the forms, and leaving it may take more.", "This cell is only 7.5 Å wide, so its energies depend on the coverage. "]}, "run_times": ["search for forms and paths on the learned potential PET-MAD, 2 runs (97 to 117 atoms): 3 to 944 s each on 16 vCPUs (AMD EPYC).", "force constants on the learned potential PET-MAD, from which DFT's optimiser starts, 6 runs (117 atoms): 39 to 93 s each on 8 vCPUs (AMD EPYC, Intel Xeon).", "r²SCAN relaxations of forms, paths and saddles in the DFT code, 6 runs (117 atoms): 11 to 73 s each on one H100.", "search for forms and paths on the learned potential PET-MAD, 11 runs (97 to 117 atoms): 3 to 723 s each on 8 vCPUs (AMD EPYC, Intel Xeon).", "r²SCAN single point, with a search for lower electronic states, in the DFT code, 13 runs (96 to 117 atoms): 497 to 1,351 s each on 8 vCPUs (AMD EPYC, AMD EPYC 9755, Intel Xeon).", "PBEsol stresses of the perfect crystal, for its lattice, in the DFT code (3 atoms): 6 s on 16 vCPUs (AMD EPYC).", "PBEsol single point, with a search for lower electronic states, in the DFT code, 6 runs (96 to 117 atoms): 192 to 591 s each on 8 vCPUs (AMD EPYC, AMD EPYC 9755, Intel Xeon).", "RPBE stresses of the perfect crystal, for its lattice, in the DFT code (3 atoms): 6 s on 16 vCPUs (AMD EPYC).", "RPBE single point, with a search for lower electronic states, in the DFT code, 6 runs (96 to 117 atoms): 239 to 745 s each on 8 vCPUs (AMD EPYC, AMD EPYC 9755, Intel Xeon).", "r²SCAN relaxations of forms, paths and saddles in the DFT code, 6 runs (97 atoms): 149 to 608 s each on 8 vCPUs (AMD EPYC, AMD EPYC 9755, Intel Xeon)."]}